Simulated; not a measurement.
{"series": "Local modes of C_S–F_S in bulk 2H-MoS₂, by charge", "what_changes": "the charge", "about": "These values are gathered from the members' own records, and the series may have further members that aren't given here. A pair of members is compared in the methods that have both. The methods disagree on it if two put it in opposite orders, each by more than any stated margin, and it's otherwise too close to tell if one is within that margin. Signs are counted likewise. A percentage is null where the mean size is within the margin. Agreement between methods doesn't show that they're right.", "quantities": [{"quantity": "the harmonic wavenumber of the highest local vibrational mode of the defect's light atoms and their neighbours, in cm⁻¹", "methods_and_checks": ["Plane-wave PAW DFT in VASP, by finite displacements, in cells of 64 to 224 sites. Each method relaxes the defect itself, on one fixed lattice. A mode counts as local only outside the host's phonon bands, so a defect with none may still vibrate faster than one whose mode lies in a gap between them. Another method's value is for the mode that is highest in r²SCAN, though it may not be that method's own highest. It's r²SCAN's value times their ratio, which may be from a smaller cell or fewer k-points. A small v is a vacancy. For modes of heavier atoms, r²SCAN passed a check against 45 measured lines in semiconductors, with none in an oxide. It found no mode for one. Its harmonic values of the rest were 2.0% off on average and 9% at worst, and its changes between defects in one host were 8% off, with the right sign in 269 of the 270 that were over 3%. HSE06 was about 2% off, and PBEsol and RPBE 3 to 4% too low."], "members": [{"member": "-1", "note": "In r²SCAN it lies 52% above the host's phonon bands. The light atom with the largest share is C (93%), which is nearest to Mo at 1.94 Å and Mo at 1.99 Å.", "r²SCAN": 722.0, "HSE06": 747.0, "PBEsol": 721.0, "RPBE": 703.0}, {"member": "0", "note": "In r²SCAN it lies 35% above the host's phonon bands. The light atom with the largest share is C (85%), which is nearest to Mo at 2.00 Å and Mo at 2.00 Å.", "r²SCAN": 643.0, "HSE06": 647.0, "PBEsol": 641.0, "RPBE": 626.0}], "agreement": {"margin": 10.0, "all methods": {"on_each_member's_sign": {"agree": 2, "disagree": 0}, "on_each_pair's_order": {"agree": 1, "disagree": 0}}, "HSE06 against r²SCAN": {"on_each_member's_sign": {"agree": 2, "disagree": 0}, "on_each_pair's_order": {"agree": 1, "disagree": 0}, "mean_difference": 14.5, "mean_absolute_difference_as_percent_of_the_mean_size": 2.1, "mean_absolute_difference_in_changes_between_members_as_percent_of_their_mean_size": 26.6}, "PBEsol against r²SCAN": {"on_each_member's_sign": {"agree": 2, "disagree": 0}, "on_each_pair's_order": {"agree": 1, "disagree": 0}, "mean_difference": -1.5, "mean_absolute_difference_as_percent_of_the_mean_size": 0.2, "mean_absolute_difference_in_changes_between_members_as_percent_of_their_mean_size": 1.3}, "RPBE against r²SCAN": {"on_each_member's_sign": {"agree": 2, "disagree": 0}, "on_each_pair's_order": {"agree": 1, "disagree": 0}, "mean_difference": -18.0, "mean_absolute_difference_as_percent_of_the_mean_size": 2.6, "mean_absolute_difference_in_changes_between_members_as_percent_of_their_mean_size": 2.5}}}]}